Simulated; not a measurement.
{"series": "On fluorinated bixbyite In₂O₃(111), with 3.4 F per nm², one In atom takes 1 of a neutral base", "what_changes": "the ligand", "about": "These values are gathered from the members' own records, and the series may have further members that aren't given here. A pair of members is compared in the methods that have both. The methods disagree on it if two put it in opposite orders, each by more than any stated margin, and it's otherwise too close to tell if one is within that margin. Signs are counted likewise. A percentage is null where the mean size is within the margin. Agreement between methods doesn't show that they're right.", "quantities": [{"quantity": "the energy to take up the last ligand, in eV", "methods_and_checks": ["A model of a step in thermal atomic layer etching. Materials and reagents are varied systematically, so this pair needn't be a known or workable etch. Each value is the energy of its equation's right side less the left, so a large positive one is a very unfavourable step. What isn't in square brackets is a gas. Each gas is the one written molecule, though some would condense or form dimers, as those of Al and Ga do strongly. Plane-wave PAW DFT, with no zero-point terms. Learned potentials proposed the structures, r²SCAN+rVV10 converged them, and any other method is a single point on those. RPBE has no dispersion term, so can put a state that dispersion binds, as it does a large adsorbed molecule, far too high. This sort of step hasn't been checked against measurements on surfaces. With two or more ligands on the atom, one search alone can miss a far lower form. "], "members": [{"member": "CO", "note": "One of its states wasn't found as a sound minimum, though it may have one."}, {"member": "NH₃", "note": "[surface] + NH₃ → [In with 1 NH₃]. By a learned potential, the surface with 1 NH₃ on its In atom is metastable by about 0.4 eV.", "r²SCAN+rVV10": -0.86, "HSE06-D3(BJ)": -0.8, "rev-vdW-DF2": -0.71, "RPBE": -0.19, "ωB97M-V": -0.85}, {"member": "NMe₃", "note": "[surface] + NMe₃ → [In with 1 NMe₃]. NMe₃ is trimethylamine. By a learned potential, the surface with 1 NMe₃ on its In atom is metastable by about 0.3 eV.", "r²SCAN+rVV10": -0.86, "HSE06-D3(BJ)": -0.72, "rev-vdW-DF2": -0.64, "RPBE": 0.43, "ωB97M-V": -0.85}, {"member": "N₂H₄", "note": "[surface] + N₂H₄ → [In with 1 N₂H₄]. By a learned potential, the surface with 1 N₂H₄ on its In atom is metastable by about 0.3 eV.", "r²SCAN+rVV10": -1.0, "HSE06-D3(BJ)": -0.89, "rev-vdW-DF2": -0.83, "RPBE": -0.15, "ωB97M-V": -0.94}, {"member": "PEt₃", "note": "[surface] + PEt₃ → [In with 1 PEt₃]. PEt₃ is triethylphosphine. By a learned potential, the surface with 1 PEt₃ on its In atom is metastable by about 0.3 eV.", "r²SCAN+rVV10": -1.34, "HSE06-D3(BJ)": -1.41, "rev-vdW-DF2": -1.12, "RPBE": 0.2, "ωB97M-V": -1.31}, {"member": "PMe₃", "note": "[surface] + PMe₃ → [In with 1 PMe₃]. PMe₃ is trimethylphosphine. By a learned potential, the surface with 1 PMe₃ on its In atom is metastable by about 0.2 eV.", "r²SCAN+rVV10": -1.35, "HSE06-D3(BJ)": -1.43, "rev-vdW-DF2": -1.18, "RPBE": -0.15, "ωB97M-V": -1.33}, {"member": "THF", "note": "[surface] + THF → [In with 1 THF]. THF is tetrahydrofuran. By a learned potential, the surface with 1 THF on its In atom is metastable by about 0.2 eV.", "r²SCAN+rVV10": -0.73, "HSE06-D3(BJ)": -0.58, "rev-vdW-DF2": -0.48, "RPBE": 0.46, "ωB97M-V": -0.73}, {"member": "TMEDA", "note": "One of its states wasn't found as a sound minimum, though it may have one."}, {"member": "en", "note": "[surface] + en → [In with 1 en]. en is ethylenediamine.", "r²SCAN+rVV10": -1.65, "HSE06-D3(BJ)": -1.61, "rev-vdW-DF2": -1.35, "RPBE": -0.16, "ωB97M-V": -1.65}, {"member": "py", "note": "[surface] + pyridine → [In with 1 py]. py is pyridine. By a learned potential, the surface with 1 py on its In atom is metastable by about 0.4 eV.", "r²SCAN+rVV10": -0.75, "HSE06-D3(BJ)": -0.7, "rev-vdW-DF2": -0.58, "RPBE": 0.25, "ωB97M-V": -0.74}], "agreement": {"margin": 0.03, "all methods but RPBE": {"on_each_member's_sign": {"agree": 8, "disagree": 0}, "on_each_pair's_order": {"agree": 24, "disagree": 0, "too_close_to_tell": 4}}, "all methods": {"on_each_member's_sign": {"agree": 4, "disagree": 4}, "on_each_pair's_order": {"agree": 15, "disagree": 5, "too_close_to_tell": 8}}, "HSE06-D3(BJ) against r²SCAN+rVV10": {"on_each_member's_sign": {"agree": 8, "disagree": 0}, "on_each_pair's_order": {"agree": 24, "disagree": 0, "too_close_to_tell": 4}, "mean_difference": 0.05, "mean_absolute_difference_as_percent_of_the_mean_size": 8.2, "mean_absolute_difference_in_changes_between_members_as_percent_of_their_mean_size": 26.1}, "rev-vdW-DF2 against r²SCAN+rVV10": {"on_each_member's_sign": {"agree": 8, "disagree": 0}, "on_each_pair's_order": {"agree": 25, "disagree": 0, "too_close_to_tell": 3}, "mean_difference": 0.206, "mean_absolute_difference_as_percent_of_the_mean_size": 19.3, "mean_absolute_difference_in_changes_between_members_as_percent_of_their_mean_size": 15.0}, "ωB97M-V against r²SCAN+rVV10": {"on_each_member's_sign": {"agree": 8, "disagree": 0}, "on_each_pair's_order": {"agree": 25, "disagree": 0, "too_close_to_tell": 3}, "mean_difference": 0.0175, "mean_absolute_difference_as_percent_of_the_mean_size": 1.6, "mean_absolute_difference_in_changes_between_members_as_percent_of_their_mean_size": 5.4}, "RPBE against r²SCAN+rVV10": {"on_each_member's_sign": {"agree": 4, "disagree": 4}, "on_each_pair's_order": {"agree": 15, "disagree": 5, "too_close_to_tell": 8}, "mean_difference": 1.15, "mean_absolute_difference_as_percent_of_the_mean_size": 108.1, "mean_absolute_difference_in_changes_between_members_as_percent_of_their_mean_size": 92.3}}}, {"quantity": "the energy for the atom to leave with its ligands, in eV", "methods_and_checks": ["A model of a step in thermal atomic layer etching. Materials and reagents are varied systematically, so this pair needn't be a known or workable etch. Each value is the energy of its equation's right side less the left, so a large positive one is a very unfavourable step. What isn't in square brackets is a gas. Each gas is the one written molecule, though some would condense or form dimers, as those of Al and Ga do strongly. Plane-wave PAW DFT, with no zero-point terms. Learned potentials proposed the structures, r²SCAN+rVV10 converged them, and any other method is a single point on those. RPBE has no dispersion term, so can put a state that dispersion binds, as it does a large adsorbed molecule, far too high. This sort of step hasn't been checked against measurements on surfaces. With two or more ligands on the atom, one search alone can miss a far lower form. "], "members": [{"member": "CO", "note": "One of its states wasn't found as a sound minimum, though it may have one."}, {"member": "NH₃", "note": "[In with 1 NH₃] → [vacancy] + InF₃(NH₃). By a learned potential, the surface with 1 NH₃ on its In atom is metastable by about 0.4 eV.", "r²SCAN+rVV10": 5.95, "HSE06-D3(BJ)": 5.47, "rev-vdW-DF2": 4.85, "RPBE": 2.89, "ωB97M-V": 6.01}, {"member": "NMe₃", "note": "[In with 1 NMe₃] → [vacancy] + InF₃(NMe₃). By a learned potential, the surface with 1 NMe₃ on its In atom is metastable by about 0.3 eV.", "r²SCAN+rVV10": 5.7, "HSE06-D3(BJ)": 5.21, "rev-vdW-DF2": 4.57, "RPBE": 2.24, "ωB97M-V": 5.76}, {"member": "N₂H₄", "note": "[In with 1 N₂H₄] → [vacancy] + InF₃(N₂H₄). By a learned potential, the surface with 1 N₂H₄ on its In atom is metastable by about 0.3 eV.", "r²SCAN+rVV10": 6.02, "HSE06-D3(BJ)": 5.53, "rev-vdW-DF2": 4.92, "RPBE": 2.87, "ωB97M-V": 6.05}, {"member": "PEt₃", "note": "[In with 1 PEt₃] → [vacancy] + InF₃(PEt₃). By a learned potential, the surface with 1 PEt₃ on its In atom is metastable by about 0.3 eV.", "r²SCAN+rVV10": 6.05, "HSE06-D3(BJ)": 5.66, "rev-vdW-DF2": 4.92, "RPBE": 2.28, "ωB97M-V": 6.15}, {"member": "PMe₃", "note": "[In with 1 PMe₃] → [vacancy] + InF₃(PMe₃). By a learned potential, the surface with 1 PMe₃ on its In atom is metastable by about 0.2 eV.", "r²SCAN+rVV10": 6.25, "HSE06-D3(BJ)": 5.87, "rev-vdW-DF2": 5.15, "RPBE": 2.72, "ωB97M-V": 6.37}, {"member": "THF", "note": "[In with 1 THF] → [vacancy] + InF₃(THF). By a learned potential, the surface with 1 THF on its In atom is metastable by about 0.2 eV.", "r²SCAN+rVV10": 5.97, "HSE06-D3(BJ)": 5.46, "rev-vdW-DF2": 4.81, "RPBE": 2.55, "ωB97M-V": 6.03}, {"member": "TMEDA", "note": "One of its states wasn't found as a sound minimum, though it may have one."}, {"member": "en", "note": "[In with 1 en] → [vacancy] + InF₃(en).", "r²SCAN+rVV10": 6.0, "HSE06-D3(BJ)": 5.64, "rev-vdW-DF2": 4.86, "RPBE": 2.48, "ωB97M-V": 6.12}, {"member": "py", "note": "[In with 1 py] → [vacancy] + InF₃(py). By a learned potential, the surface with 1 py on its In atom is metastable by about 0.4 eV.", "r²SCAN+rVV10": 5.72, "HSE06-D3(BJ)": 5.26, "rev-vdW-DF2": 4.6, "RPBE": 2.43, "ωB97M-V": 5.77}], "agreement": {"margin": 0.03, "all methods but RPBE": {"on_each_member's_sign": {"agree": 8, "disagree": 0}, "on_each_pair's_order": {"agree": 20, "disagree": 1, "too_close_to_tell": 7}}, "all methods": {"on_each_member's_sign": {"agree": 8, "disagree": 0}, "on_each_pair's_order": {"agree": 14, "disagree": 10, "too_close_to_tell": 4}}, "HSE06-D3(BJ) against r²SCAN+rVV10": {"on_each_member's_sign": {"agree": 8, "disagree": 0}, "on_each_pair's_order": {"agree": 22, "disagree": 0, "too_close_to_tell": 6}, "mean_difference": -0.445, "mean_absolute_difference_as_percent_of_the_mean_size": 7.5, "mean_absolute_difference_in_changes_between_members_as_percent_of_their_mean_size": 33.4}, "rev-vdW-DF2 against r²SCAN+rVV10": {"on_each_member's_sign": {"agree": 8, "disagree": 0}, "on_each_pair's_order": {"agree": 22, "disagree": 0, "too_close_to_tell": 6}, "mean_difference": -1.12, "mean_absolute_difference_as_percent_of_the_mean_size": 18.8, "mean_absolute_difference_in_changes_between_members_as_percent_of_their_mean_size": 12.5}, "ωB97M-V against r²SCAN+rVV10": {"on_each_member's_sign": {"agree": 8, "disagree": 0}, "on_each_pair's_order": {"agree": 21, "disagree": 0, "too_close_to_tell": 7}, "mean_difference": 0.075, "mean_absolute_difference_as_percent_of_the_mean_size": 1.3, "mean_absolute_difference_in_changes_between_members_as_percent_of_their_mean_size": 19.2}, "RPBE against r²SCAN+rVV10": {"on_each_member's_sign": {"agree": 8, "disagree": 0}, "on_each_pair's_order": {"agree": 15, "disagree": 7, "too_close_to_tell": 6}, "mean_difference": -3.4, "mean_absolute_difference_as_percent_of_the_mean_size": 57.1, "mean_absolute_difference_in_changes_between_members_as_percent_of_their_mean_size": 132.4}}}, {"quantity": "the energy of the whole removal from this site, in eV", "methods_and_checks": ["A model of a step in thermal atomic layer etching. Materials and reagents are varied systematically, so this pair needn't be a known or workable etch. Each value is the energy of its equation's right side less the left, so a large positive one is a very unfavourable step. What isn't in square brackets is a gas. Each gas is the one written molecule, though some would condense or form dimers, as those of Al and Ga do strongly. Plane-wave PAW DFT, with no zero-point terms. Learned potentials proposed the structures, r²SCAN+rVV10 converged them, and any other method is a single point on those. RPBE has no dispersion term, so can put a state that dispersion binds, as it does a large adsorbed molecule, far too high. This sort of step hasn't been checked against measurements on surfaces. With two or more ligands on the atom, one search alone can miss a far lower form. "], "members": [{"member": "CO", "note": "[surface] + CO → [vacancy] + InF₃(CO).", "r²SCAN+rVV10": 6.1, "HSE06-D3(BJ)": 5.67, "rev-vdW-DF2": 5.09, "RPBE": 3.57, "ωB97M-V": 6.19}, {"member": "NH₃", "note": "[surface] + NH₃ → [vacancy] + InF₃(NH₃).", "r²SCAN+rVV10": 5.09, "HSE06-D3(BJ)": 4.68, "rev-vdW-DF2": 4.14, "RPBE": 2.7, "ωB97M-V": 5.16}, {"member": "NMe₃", "note": "[surface] + NMe₃ → [vacancy] + InF₃(NMe₃).", "r²SCAN+rVV10": 4.84, "HSE06-D3(BJ)": 4.49, "rev-vdW-DF2": 3.93, "RPBE": 2.68, "ωB97M-V": 4.91}, {"member": "N₂H₄", "note": "[surface] + N₂H₄ → [vacancy] + InF₃(N₂H₄).", "r²SCAN+rVV10": 5.02, "HSE06-D3(BJ)": 4.64, "rev-vdW-DF2": 4.09, "RPBE": 2.72, "ωB97M-V": 5.11}, {"member": "PEt₃", "note": "[surface] + PEt₃ → [vacancy] + InF₃(PEt₃).", "r²SCAN+rVV10": 4.7, "HSE06-D3(BJ)": 4.25, "rev-vdW-DF2": 3.8, "RPBE": 2.49, "ωB97M-V": 4.85}, {"member": "PMe₃", "note": "[surface] + PMe₃ → [vacancy] + InF₃(PMe₃).", "r²SCAN+rVV10": 4.9, "HSE06-D3(BJ)": 4.45, "rev-vdW-DF2": 3.97, "RPBE": 2.57, "ωB97M-V": 5.04}, {"member": "THF", "note": "[surface] + THF → [vacancy] + InF₃(THF).", "r²SCAN+rVV10": 5.24, "HSE06-D3(BJ)": 4.88, "rev-vdW-DF2": 4.33, "RPBE": 3.01, "ωB97M-V": 5.3}, {"member": "TMEDA", "note": "[surface] + TMEDA → [vacancy] + InF₃(TMEDA).", "r²SCAN+rVV10": 4.1, "HSE06-D3(BJ)": 3.86, "rev-vdW-DF2": 3.32, "RPBE": 2.38, "ωB97M-V": 4.2}, {"member": "en", "note": "[surface] + en → [vacancy] + InF₃(en).", "r²SCAN+rVV10": 4.35, "HSE06-D3(BJ)": 4.03, "rev-vdW-DF2": 3.51, "RPBE": 2.32, "ωB97M-V": 4.47}, {"member": "py", "note": "[surface] + pyridine → [vacancy] + InF₃(py).", "r²SCAN+rVV10": 4.97, "HSE06-D3(BJ)": 4.56, "rev-vdW-DF2": 4.02, "RPBE": 2.67, "ωB97M-V": 5.03}], "agreement": {"margin": 0.03, "all methods but RPBE": {"on_each_member's_sign": {"agree": 10, "disagree": 0}, "on_each_pair's_order": {"agree": 43, "disagree": 1, "too_close_to_tell": 1}}, "all methods": {"on_each_member's_sign": {"agree": 10, "disagree": 0}, "on_each_pair's_order": {"agree": 38, "disagree": 2, "too_close_to_tell": 5}}, "HSE06-D3(BJ) against r²SCAN+rVV10": {"on_each_member's_sign": {"agree": 10, "disagree": 0}, "on_each_pair's_order": {"agree": 44, "disagree": 1}, "mean_difference": -0.38, "mean_absolute_difference_as_percent_of_the_mean_size": 7.7, "mean_absolute_difference_in_changes_between_members_as_percent_of_their_mean_size": 12.6}, "rev-vdW-DF2 against r²SCAN+rVV10": {"on_each_member's_sign": {"agree": 10, "disagree": 0}, "on_each_pair's_order": {"agree": 45, "disagree": 0}, "mean_difference": -0.911, "mean_absolute_difference_as_percent_of_the_mean_size": 18.5, "mean_absolute_difference_in_changes_between_members_as_percent_of_their_mean_size": 11.8}, "ωB97M-V against r²SCAN+rVV10": {"on_each_member's_sign": {"agree": 10, "disagree": 0}, "on_each_pair's_order": {"agree": 44, "disagree": 0, "too_close_to_tell": 1}, "mean_difference": 0.095, "mean_absolute_difference_as_percent_of_the_mean_size": 1.9, "mean_absolute_difference_in_changes_between_members_as_percent_of_their_mean_size": 6.4}, "RPBE against r²SCAN+rVV10": {"on_each_member's_sign": {"agree": 10, "disagree": 0}, "on_each_pair's_order": {"agree": 39, "disagree": 2, "too_close_to_tell": 4}, "mean_difference": -2.22, "mean_absolute_difference_as_percent_of_the_mean_size": 45.0, "mean_absolute_difference_in_changes_between_members_as_percent_of_their_mean_size": 41.1}}}]}